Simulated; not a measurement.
{"series": "Adsorption of compounds of Ta on bare anatase TiO₂(101)", "what_changes": "the ligands", "about": "These values are gathered from the members' own records, and the series may have further members that aren't given here. A pair of members is compared in the methods that have both. The methods disagree on it if two put it in opposite orders, each by more than any stated margin, and it's otherwise too close to tell if one is within that margin. Signs are counted likewise. A percentage is null where the mean size is within the margin. Agreement between methods doesn't show that they're right.", "quantities": [{"quantity": "adsorption energy, in eV", "methods_and_checks": ["Plane-wave PAW DFT, with one adsorbate in a periodic slab's cell. A learned potential proposed the poses, r²SCAN+rVV10 relaxed the best, and the other functionals took its lowest structure, which they relaxed again on metals and left as it was elsewhere, so another form may be lower in them. Each value is for the lowest structure found in which the adsorbate stays whole, counted from the clean slab and the free adsorbate, and is negative for binding. A member that reacted in every start, or in effect in its lowest structure, is missing. Reactions weren't searched for and no barrier was calculated, so a member with no remark on a lower product may be only metastable too. Members can also differ in their cell, as each one's coverage shows, and unlike surfaces in their slab's thickness and in how fully they're ended."], "members": [{"member": "TaF5", "note": "0.9 per nm²; Ta bonded to the surface's O at 2.01 Å; counted from the monomer, though its vapour can be largely dimers; its class is unchecked against measurements", "r²SCAN+rVV10": -2.28, "rev-vdW-DF2": -1.84, "RPBE-D3": -1.56, "HSE06-D3": -2.21, "ωB97M-V": -2.3}, {"member": "TaCl5", "note": "0.9 per nm²; Ta bonded to the surface's O at 1.99 Å; its class is unchecked against measurements", "r²SCAN+rVV10": -2.13, "rev-vdW-DF2": -1.73, "RPBE-D3": -1.64, "HSE06-D3": -2.39, "ωB97M-V": -2.22}, {"member": "Ta(NMe2)5", "note": "0.5 per nm²; N bonded to the surface's Ti at 2.14 Å; its class is unchecked against measurements", "r²SCAN+rVV10": -1.5, "rev-vdW-DF2": -1.03, "RPBE-D3": -1.26, "HSE06-D3": -1.72, "ωB97M-V": -1.61}, {"member": "Ta(NtBu)(NEt2)3", "note": "0.5 per nm²; N bonded to the surface's Ti at 2.15 Å; its class is unchecked against measurements", "r²SCAN+rVV10": -1.71, "rev-vdW-DF2": -1.24, "RPBE-D3": -1.59, "HSE06-D3": -2.02, "ωB97M-V": -1.82}], "agreement": {"margin": 0.05, "all methods": {"on_each_member's_sign": {"agree": 4, "disagree": 0}, "on_each_pair's_order": {"agree": 3, "disagree": 1, "too_close_to_tell": 2}}, "rev-vdW-DF2 against r²SCAN+rVV10": {"on_each_member's_sign": {"agree": 4, "disagree": 0}, "on_each_pair's_order": {"agree": 6, "disagree": 0}, "mean_difference": 0.445, "mean_absolute_difference_as_percent_of_the_mean_size": 23.4, "mean_absolute_difference_in_changes_between_members_as_percent_of_their_mean_size": 8.7}, "RPBE-D3 against r²SCAN+rVV10": {"on_each_member's_sign": {"agree": 4, "disagree": 0}, "on_each_pair's_order": {"agree": 3, "disagree": 1, "too_close_to_tell": 2}, "mean_difference": 0.392, "mean_absolute_difference_as_percent_of_the_mean_size": 20.6, "mean_absolute_difference_in_changes_between_members_as_percent_of_their_mean_size": 74.3}, "HSE06-D3 against r²SCAN+rVV10": {"on_each_member's_sign": {"agree": 4, "disagree": 0}, "on_each_pair's_order": {"agree": 5, "disagree": 1}, "mean_difference": -0.18, "mean_absolute_difference_as_percent_of_the_mean_size": 11.3, "mean_absolute_difference_in_changes_between_members_as_percent_of_their_mean_size": 42.8}, "ωB97M-V against r²SCAN+rVV10": {"on_each_member's_sign": {"agree": 4, "disagree": 0}, "on_each_pair's_order": {"agree": 6, "disagree": 0}, "mean_difference": -0.0825, "mean_absolute_difference_as_percent_of_the_mean_size": 4.3, "mean_absolute_difference_in_changes_between_members_as_percent_of_their_mean_size": 10.5}}}]}